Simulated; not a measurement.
{"material": "amorphous Si₆₄Y₃₀Ti₆ oxynitride with 40% N", "family": "silicate, aluminate and oxynitride glasses", "design": {"Al": 0, "Mg": 0, "Sr": 0, "La": 0, "Y": 30, "Sc": 0, "Ta": 0, "Ti": 6, "nitrogen": 40}, "nominal_atomic_percent": {"Si": 25.18, "Y": 11.8, "Ti": 2.36, "O": 36.39, "N": 24.26}, "method": "One small cell of this glass, which a learned potential quenched from the melt. r²SCAN in the DFT code relaxed the atoms without spin, in a cell whose volume the potential had set, and HSE06 was run on the result. A gap lies between a cell's highest filled and lowest empty levels at Γ, so tail and defect states count. The formation energy is from the elements' crystals and O₂ and N₂ molecules, with no correction. The quench is many orders of magnitude faster than any real melt's, and the glass has no hydrogen or pores, so a deposited film may be denser or lighter. This composition may crystallise, unmix or lose nitrogen when it is really melted.", "check_against_measurements": "None of these values has been checked against measurements.", "atoms_in_the_cell": {"N": 19, "O": 29, "Si": 20, "Ti": 2, "Y": 9}, "shows_crystalline_order": false, "formation_energy_ev_per_atom": -2.396, "r2scan_gap_ev": 2.695, "hse06_gap_ev": 3.919, "relaxation": {"converged": true, "steps": 8, "energy_change_ev": -0.174, "largest_force_left_ev_per_angstrom": 0.033}, "structure_from_the_learned_potential": {"cubic_cell_side_angstrom": 10.03, "positions_angstrom": {"N": [[4.918, 0.427, 0.164], [1.858, 6.942, 3.113], [1.623, 7.963, 0.552], [2.104, 9.726, 3.812], [1.322, 5.078, 5.282], [6.228, 8.035, 0.782], [9.504, 5.189, 3.026], [4.517, 3.151, 1.174], [3.46, 5.742, 1.075], [0.925, 1.968, 7.007], [8.255, 2.986, 7.445], [1.666, 6.278, 8.394], [9.16, 3.094, 4.72], [4.034, 8.448, 2.012], [6.321, 3.976, 4.761], [4.091, 7.595, 9.211], [6.12, 5.348, 0.244], [3.81, 4.981, 3.74], [7.308, 3.242, 2.168]], "O": [[4.247, 4.972, 8.303], [7.521, 0.498, 8.461], [9.327, 8.753, 8.097], [6.508, 8.961, 3.263], [3.522, 2.305, 5.77], [6.771, 6.937, 8.334], [8.886, 0.65, 6.152], [7.274, 8.784, 6.265], [2.83, 1.921, 9.083], [8.617, 0.59, 2.0], [3.133, 7.0, 5.583], [0.199, 5.02, 0.573], [9.817, 8.373, 2.619], [9.19, 5.565, 8.199], [0.254, 8.471, 5.097], [6.694, 2.666, 9.69], [5.953, 6.391, 3.101], [1.973, 3.583, 2.204], [5.796, 2.027, 7.153], [0.284, 1.534, 9.87], [4.594, 0.867, 3.388], [1.247, 3.8, 8.706], [5.659, 6.196, 5.691], [8.548, 7.057, 0.586], [2.736, 0.938, 1.509], [6.986, 1.471, 4.247], [4.522, 9.908, 6.016], [2.116, 8.88, 7.825], [8.816, 5.792, 5.595]], "Si": [[2.3, 7.733, 8.975], [3.757, 1.652, 0.412], [9.343, 2.272, 6.371], [6.217, 3.716, 0.872], [3.348, 0.049, 2.759], [9.755, 4.804, 4.662], [7.442, 3.064, 3.938], [5.443, 5.337, 4.304], [0.501, 5.235, 9.018], [4.467, 5.804, 9.667], [2.542, 5.982, 4.46], [2.743, 7.225, 1.639], [8.22, 9.608, 7.286], [3.411, 4.283, 2.1], [7.054, 2.075, 8.187], [1.204, 2.146, 8.691], [1.082, 8.416, 3.681], [5.756, 7.831, 2.43], [4.773, 8.799, 0.285], [7.062, 6.794, 9.935]], "Ti": [[9.895, 6.446, 1.841], [5.114, 1.534, 5.453]], "Y": [[7.287, 5.082, 6.97], [2.736, 4.103, 6.939], [8.343, 9.576, 4.19], [9.651, 9.438, 0.417], [9.926, 3.131, 1.863], [0.233, 7.072, 6.796], [6.473, 1.002, 1.956], [5.092, 7.903, 6.806], [2.29, 0.257, 6.101]]}}, "structure_relaxed_by_dft": {"cubic_cell_side_angstrom": 10.03, "positions_angstrom": {"N": [[4.905, 0.429, 0.155], [1.822, 6.914, 3.1], [1.647, 7.993, 0.533], [2.084, 9.725, 3.783], [1.31, 5.071, 5.281], [6.228, 8.054, 0.801], [9.483, 5.197, 3.026], [4.529, 3.14, 1.19], [3.447, 5.729, 1.099], [0.94, 1.987, 7.007], [8.246, 2.981, 7.421], [1.673, 6.282, 8.389], [9.153, 3.094, 4.714], [4.033, 8.474, 2.015], [6.392, 4.057, 4.775], [4.098, 7.579, 9.228], [6.114, 5.351, 0.249], [3.817, 4.965, 3.767], [7.304, 3.227, 2.164]], "O": [[4.223, 4.928, 8.338], [7.568, 0.51, 8.48], [9.343, 8.758, 8.093], [6.516, 8.999, 3.268], [3.516, 2.258, 5.749], [6.775, 6.974, 8.342], [8.918, 0.649, 6.152], [7.245, 8.85, 6.274], [2.816, 1.925, 9.079], [8.657, 0.618, 2.004], [3.082, 7.006, 5.585], [0.228, 5.018, 0.58], [9.795, 8.361, 2.617], [9.219, 5.557, 8.18], [0.274, 8.491, 5.089], [6.686, 2.679, 9.671], [5.932, 6.427, 3.126], [1.973, 3.573, 2.217], [5.82, 1.95, 7.122], [0.277, 1.578, 9.891], [4.578, 0.884, 3.403], [1.246, 3.811, 8.703], [5.611, 6.202, 5.733], [8.556, 7.055, 0.562], [2.734, 0.956, 1.503], [6.977, 1.493, 4.242], [4.445, 9.848, 5.994], [2.135, 8.855, 7.802], [8.825, 5.789, 5.568]], "Si": [[2.317, 7.725, 8.965], [3.752, 1.661, 0.404], [9.35, 2.275, 6.365], [6.227, 3.727, 0.868], [3.341, 0.077, 2.755], [9.759, 4.779, 4.664], [7.427, 3.078, 3.934], [5.446, 5.366, 4.327], [0.516, 5.243, 9.022], [4.453, 5.783, 9.684], [2.538, 5.969, 4.462], [2.735, 7.234, 1.636], [8.236, 9.616, 7.297], [3.418, 4.268, 2.124], [7.061, 2.065, 8.179], [1.2, 2.167, 8.698], [1.066, 8.412, 3.66], [5.747, 7.865, 2.448], [4.77, 8.803, 0.292], [7.061, 6.805, 9.944]], "Ti": [[9.906, 6.412, 1.841], [5.077, 1.445, 5.471]], "Y": [[7.311, 5.082, 6.935], [2.738, 4.074, 6.932], [8.349, 9.606, 4.18], [9.67, 9.415, 0.439], [9.942, 3.073, 1.822], [0.284, 7.048, 6.779], [6.473, 0.999, 1.948], [5.1, 7.9, 6.848], [2.241, 0.223, 6.076]]}}, "run_times": ["a learned potential's quench at 7 K/ps in LAMMPS, 4 melts to a run, 4 runs (399 atoms): 4,717 to 5,906 s each on 4 vCPUs (AMD EPYC).", "a learned potential's quench of 6 small cells in LAMMPS (79 atoms): 217 s on 4 vCPUs (AMD EPYC).", "r²SCAN relaxation, 6 runs (79 to 81 atoms): 36 to 127 s each on 16 vCPUs (Intel Xeon).", "r²SCAN single point, 6 runs (79 to 81 atoms): 10 to 16 s each on 16 vCPUs (Intel Xeon).", "HSE06 single point, 6 runs (79 to 81 atoms): 19 to 43 s each on 16 vCPUs (Intel Xeon)."]}